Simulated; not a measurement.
{"property": "cleavage with guests", "host": "AlN", "host_structure": "wurtzite", "plane": "(1 0 -1 0)", "guest": "Ga on Al sites", "coverage": "1.62 per nm², which is 1 in 4 of the plane's own cells", "series": ["The cleavage of wurtzite AlN on (1 0 -1 0), with guests on Al sites, 1 in 4 cells", "The cleavage of wurtzite AlN on (1 0 -1 0), with Ga on Al sites"], "definition": "The guests lie in an ordered sheet at the cut. The work of separation is the energy to part the crystal at a cut, per unit area, and so is the sum of the two new faces' energies. The rigid one moves the two sides apart with no atom relaxed, and the traction is its slope with the opening. The relaxed work's change for each guest is the guest's energy on the new face less that in the crystal, which is the segregation energy in Rice and Wang's theory of embrittlement. A negative one weakens the crystal. The number of guests is fixed, as in a fast fracture, and every cell is neutral. The relaxed work takes them from their lowest form in the crystal to their lowest on a face, and the rigid one parts the crystal as it has relaxed around them. The rigid values are those of one cut. The cut one layer further along, or one that leaves the guests on the other half, can be weaker. Other defects of the same atoms in the crystal, such as an interstitial guest beside a vacancy, weren't searched, and may be lower. The z axis is the plane's normal, so a slab's upper face is (1 0 -1 0).", "method": "r²SCAN in VASP 6.6.1 (a patched build), on 64 sites that are 10.8 Å thick, in a cell of 7.96 × 7.96 Å at 77°, with about 12.5 Å of vacuum once they're apart. The learned potential PET-MAD ranked the plane's cuts, of which r²SCAN's lowest was taken, and searched the clean faces for a reconstruction in this cell. It then relaxed the guest from the faces' outermost Al sites, and from each sort of Al site in the crystal, in 88 relaxations. r²SCAN relaxed the lowest forms, and every value and structure here is DFT's. In the crystal the plane's lattice and the cell's lean were held, and its height relaxed on the coarser mesh, so the traction at no opening isn't quite zero. The guest was given no moment of its own in its relaxations. Proposed forms in which a layer peels off were left out, since in a metastable crystal they begin another phase. So were clean faces on which the search's heat or hard shakes had put an atom on another element's site, or sunk one metal below another, which takes diffusion. The slab's middle, with 16 of its atoms, was held as in the crystal. The rest was relaxed on 8 k-points, and the energy is on 25 k-points, with Gaussian smearing of 0.1 eV and, where its faces differ, a dipole correction. A relaxation had that only if the slab has a gap and its two vacuum levels differ by over 1 eV. The closed cell has the same points in the plane, and its cut was opened by lengthening its third vector, with fewer points along that as it opens. All values are from plane waves to 600 eV and the PAW datasets Al, N_GW_new and Ga_h. Stresses were corrected for the basis's Pulay stress. Moments, parallel on each face, were tried on the atoms that lose bonds, in the rigid cut and in any low slab with a gap under 0.6 eV. A magnetic state is given if it's over 4 meV lower, so where moments are just setting in, a traction can be too high by a few per cent of the peak. PBEsol and r²SCAN+rVV10 repeated the key energies, and the traction at r²SCAN's peak, as single points on its structures, strained to their own lattices, but for r²SCAN+rVV10, which is on r²SCAN's. HSE06 repeated the relaxed work on the unstrained structures and 4 k-points, with r²SCAN's change to the finer mesh added. The other functionals had the starting moments of r²SCAN's magnetic states, and tried no others. Bader's charges are from critic2. Neighbours are listed out to 2.30 Å, or to 1.22 times the nearest one's distance if that is more, and gaps are those on the k-mesh. There is no spin–orbit coupling, zero-point motion or temperature.", "known_errors": "Values of this sort haven't been checked against measurements. In a few tests, a finer k-mesh, a thicker slab or single points in a second code, our DFT code, moved a guest's change in the relaxed work by about 0.01 eV, or under 1% of its cell's work. A harder search of 9 random cases moved none by over 0.01 eV. Those forms are included, but a face, or a guest on a site, may have a lower one too. The changes in the rigid work and the traction depend far more on the guest's form, and on how it lies to the cut: with N in AlN, two equally low forms give the first as 0.0 and −1.0 eV. ", "doubts": ["Some of these results are doubtful; see the notes after them."], "change_in_the_relaxed_work_eV_per_guest": {"r2SCAN": -0.3, "PBEsol": -0.43, "r2SCAN+rVV10": -0.31, "HSE06": -0.28}, "agreement_on_that_change": "The methods agree on the sign. They span 0.15 eV, or 45% of their mean size.", "change_in_the_relaxed_work_percent": {"r2SCAN": -1.6, "PBEsol": -2.4, "r2SCAN+rVV10": -1.5, "HSE06": -1.5}, "change_in_the_rigid_work_eV_per_guest": {"r2SCAN": -0.45, "PBEsol": -0.4, "r2SCAN+rVV10": -0.43}, "change_in_the_peak_traction_percent": {"r2SCAN": -1.0, "PBEsol": -0.8, "r2SCAN+rVV10": -0.9}, "agreement_on_the_traction's_change": "Every method is within 1.5 percentage points of zero.", "relaxed_work_of_separation_J_per_m2": {"with_guests": {"r2SCAN": 4.77, "PBEsol": 4.58, "r2SCAN+rVV10": 5.16, "HSE06": 4.6}, "clean": {"r2SCAN": 4.84, "PBEsol": 4.69, "r2SCAN+rVV10": 5.24, "HSE06": 4.67}}, "peak_traction_GPa": {"with_guests": {"r2SCAN": 44.1, "PBEsol": 41.7, "r2SCAN+rVV10": 44.9}, "clean": {"r2SCAN": 44.5, "PBEsol": 42.1, "r2SCAN+rVV10": 45.3}}, "cut": {"bonds_broken_in_the_cell": "8 Al–N of 1.89 Å", "outermost_atoms": "4 Al + 4 N on both faces", "gap_between_its_atomic_planes_ang": 1.79}, "perfect_crystal_r2SCAN": {"space_group": "P6_3mc (186)", "conventional_cell_to_which_the_indices_refer": {"a_ang": 3.105, "c_ang": 4.975, "gamma": 120.0}, "gap_eV": 4.93, "atoms": [{"element": "Al", "neighbours_ang": "3 N at 1.887, 1 N at 1.899", "bader_charge_e": 2.41}, {"element": "N", "neighbours_ang": "3 Al at 1.887, 1 Al at 1.899", "bader_charge_e": -2.41}]}, "guest_in_the_crystal_r2SCAN": {"distance_from_the_cut's_middle_ang": 0.9, "neighbours_ang": "3 N at 1.941, 1 N at 1.952", "bader_charge_e": 1.62, "expansion_along_the_normal_ang": 0.01, "gap_eV": 4.83, "starts_on_the_coarser_mesh": [{"start": "one of the search's", "ended": "as the one given"}, {"start": "a shake of the best", "energy_eV": 0.0}], "structure": {"cell_ang": [[6.21, -4.975, 0.0], [6.21, 4.975, 0.0], [0.0, 0.0, 10.771]], "atoms_ang": ["Al 0.000 -0.001 0.906", "N 0.000 -1.897 0.901", "Al 1.554 -2.476 1.798", "N 1.556 -4.372 1.798", "Al 1.552 0.013 3.591", "N 1.552 -1.885 3.590", "Al 3.102 -2.475 4.488", "N 3.105 -4.373 4.488", "Al 3.105 0.013 6.281", "N 3.102 -1.885 6.277", "Al 4.653 -2.476 7.172", "N 4.657 -4.375 7.182", "Al 4.654 0.022 8.972", "N 4.617 -1.869 8.951", "N 6.210 -4.436 9.875", "Al 3.104 0.012 0.897", "N 3.105 -1.887 0.897", "Al 4.652 -2.476 1.804", "N 4.658 -4.375 1.796", "Al 4.656 0.012 3.591", "N 4.655 -1.886 3.595", "Al 6.210 -2.474 4.488", "N 6.210 -4.373 4.489", "Al 6.210 0.012 6.282", "N 6.210 -1.888 6.283", "Al 7.767 -2.476 7.172", "N 7.763 -4.375 7.182", "Al 7.765 0.022 8.972", "N 7.802 -1.869 8.951", "Al 9.321 -2.477 9.874", "N 9.311 -4.373 9.875", "Al 6.210 0.023 0.903", "N 6.210 -1.869 0.946", "Al 7.767 -2.476 1.804", "N 7.761 -4.375 1.796", "Al 7.763 0.012 3.591", "N 7.765 -1.886 3.595", "Al 9.317 -2.475 4.488", "N 9.314 -4.373 4.488", "Al 9.314 0.013 6.281", "N 9.318 -1.885 6.277", "Al 10.868 -2.476 7.176", "N 10.867 -4.372 7.176", "Al 10.861 -0.002 8.971", "N 10.868 -1.897 8.972", "Al 12.419 -2.476 9.873", "N 12.419 -4.376 9.874", "Al 9.315 0.012 0.897", "N 9.314 -1.887 0.897", "Al 10.865 -2.476 1.798", "N 10.863 -4.372 1.798", "Al 10.867 0.013 3.591", "N 10.868 -1.885 3.590", "Al 12.419 -2.475 4.487", "N 12.419 -4.375 4.487", "Al 12.419 0.013 6.283", "N 12.419 -1.885 6.280", "Al 13.971 -2.476 7.176", "N 13.972 -4.372 7.176", "Al 13.978 -0.002 8.971", "N 13.971 -1.897 8.972", "Al 15.518 -2.477 9.874", "N 15.528 -4.373 9.875", "Ga 6.210 -2.484 9.875"]}}, "guest_on_a_face_r2SCAN": {"face": "upper", "height_over_the_host's_outermost_atom_ang": -0.18, "neighbours_ang": "1 N at 1.810, 2 N at 1.893", "bader_charge_e": 1.51, "slab_gap_eV": 3.14, "ionisation_energy_of_the_highest_filled_level_which_may_be_a_surface_state_eV": {"upper_face": 5.84, "lower_face": 5.92}, "starts_on_the_coarser_mesh": [{"start": "one of the search's", "ended": "as the one given"}, {"start": "one of the search's", "energy_eV": 0.03, "face": "upper", "height_over_the_host's_outermost_atom_ang": -0.25, "neighbours_ang": "1 N at 1.797, 2 N at 1.867"}, {"start": "one of the search's", "energy_eV": 0.45, "face": "upper", "height_over_the_host's_outermost_atom_ang": -0.73, "neighbours_ang": "2 N at 1.858, 1 N at 1.961, 1 N at 2.054"}, {"start": "a shake of the best", "energy_eV": 0.0}], "structure": {"cell_ang": [[6.21, -4.975, 0.0], [6.21, 4.975, 0.0], [0.0, 0.0, 21.5]], "atoms_ang": ["Al 0.000 0.864 6.568", "N 0.000 -2.383 6.312", "Al 1.552 -1.792 7.030", "N 1.552 -4.875 7.105", "Al 1.552 -0.029 9.019", "N 1.552 -1.899 8.987", "Al 3.104 -2.476 9.835", "N 3.104 -4.375 9.835", "Al 3.104 0.011 11.628", "N 3.104 -1.887 11.628", "Al 4.657 -2.490 12.480", "N 4.658 -4.380 12.508", "Al 4.660 0.040 14.389", "N 4.630 -1.851 14.308", "N 6.209 -4.443 15.175", "Al 3.104 0.864 6.568", "N 3.104 -2.383 6.312", "Al 4.657 -1.792 7.030", "N 4.657 -4.875 7.105", "Al 4.657 -0.029 9.020", "N 4.657 -1.899 8.987", "Al 6.209 -2.476 9.835", "N 6.209 -4.375 9.835", "Al 6.209 0.011 11.628", "N 6.209 -1.887 11.628", "Al 7.762 -2.490 12.480", "N 7.761 -4.380 12.508", "Al 7.759 0.040 14.389", "N 7.788 -1.851 14.308", "Al 9.321 -2.610 14.957", "N 9.314 -4.357 15.154", "Al 6.209 0.864 6.569", "N 6.209 -2.383 6.312", "Al 7.762 -1.792 7.030", "N 7.762 -4.875 7.105", "Al 7.762 -0.029 9.020", "N 7.762 -1.899 8.987", "Al 9.314 -2.476 9.835", "N 9.314 -4.375 9.835", "Al 9.314 0.011 11.628", "N 9.314 -1.887 11.628", "Al 10.866 -2.496 12.477", "N 10.866 -4.381 12.503", "Al 10.850 0.020 14.380", "N 10.864 -1.870 14.311", "Al 12.419 -2.597 14.950", "N 12.419 -4.345 15.146", "Al 9.314 0.864 6.568", "N 9.314 -2.383 6.312", "Al 10.867 -1.792 7.030", "N 10.867 -4.875 7.105", "Al 10.866 -0.029 9.019", "N 10.867 -1.899 8.987", "Al 12.419 -2.476 9.835", "N 12.419 -4.375 9.835", "Al 12.419 0.011 11.628", "N 12.419 -1.887 11.628", "Al 13.972 -2.496 12.477", "N 13.972 -4.381 12.503", "Al 13.988 0.020 14.380", "N 13.974 -1.870 14.311", "Al 15.517 -2.610 14.957", "N 15.524 -4.357 15.154", "Ga 6.209 -2.642 14.990"]}}, "clean_slab_r2SCAN": {"slab_gap_eV": 3.51, "ionisation_energy_of_the_highest_filled_level_which_may_be_a_surface_state_eV": 5.92, "largest_move_from_the_crystal's_sites_ang": 0.91}, "rigid_opening_with_guests_r2SCAN": {"columns": ["opening_ang", "energy_J_per_m2", "traction_GPa", "gap_eV"], "rows": ["0 | 0.0 | 0.02 | 4.83", "0.25 | 0.574 | 37.8 | 4.51", "0.45 | 1.413 | 44.1 | 4.19", "0.65 | 2.279 | 41.7 | 3.83", "0.9 | 3.236 | 34.4 | 3.27", "1.4 | 4.559 | 19.1 | 2.33", "2.2 | 5.471 | 6.04 | 1.71", "apart | 5.888 | – | 1.65"]}, "rigid_opening_clean_r2SCAN": {"columns": ["opening_ang", "energy_J_per_m2", "traction_GPa", "gap_eV"], "rows": ["0 | 0.0 | 0.0 | 4.93", "0.25 | 0.578 | 38.1 | 4.64", "0.45 | 1.426 | 44.5 | 4.35", "0.65 | 2.302 | 42.3 | 4.01", "0.9 | 3.273 | 35.0 | 3.47", "1.4 | 4.626 | 19.7 | 2.49", "2.2 | 5.569 | 6.28 | 1.83", "apart | 6.005 | – | 1.73"]}, "notes_on_the_results": {"doubts": ["The clean slab's relaxation reaches its held middle, whose bonds changed by up to 1.4% and whose forces reach 0.5 eV/Å. So a thicker slab may give a lower work."]}, "run_times": ["r²SCAN relaxation of the crystal, in VASP (4 atoms): 196 s on 16 vCPUs (AMD EPYC).", "a search of cuts and their faces on the learned potential PET-MAD (16 atoms): 125 s on 16 vCPUs (AMD EPYC).", "r²SCAN relaxation of a slab, in VASP, 2 runs (16 atoms): 266 to 466 s each on 16 vCPUs (AMD EPYC).", "r²SCAN relaxation of a slab, from a shake, in VASP (16 atoms): 495 s on 16 vCPUs (AMD EPYC).", "a search of faces in a wider cell on the learned potential PET-MAD (64 atoms): 728 s on 16 vCPUs (AMD EPYC).", "r²SCAN relaxation of a slab, in VASP, 4 runs (64 atoms): 514 to 1,906 s each on 32 vCPUs (AMD EPYC).", "r²SCAN relaxation of a slab, from a shake, in VASP, 2 runs (64 atoms): 1,582 to 3,745 s each on 32 vCPUs (AMD EPYC).", "a search of a guest's sites on the learned potential PET-MAD (64 atoms): 407 s on 16 vCPUs (AMD EPYC).", "r²SCAN single point of the closed cell, in VASP, 5 runs (64 atoms): 88 to 847 s each on 32 vCPUs (AMD EPYC, Intel Xeon).", "r²SCAN single point of a slab, in VASP, 6 runs (64 atoms): 296 to 3,408 s each on 32 vCPUs (AMD EPYC, Intel Xeon).", "r²SCAN single point of a partly opened cut, in VASP, 12 runs (64 atoms): 334 to 1,074 s each on 32 vCPUs (AMD EPYC, Intel Xeon).", "PBEsol relaxation of the crystal, in VASP (4 atoms): 38 s on 16 vCPUs (AMD EPYC).", "PBEsol single point of the closed cell, in VASP, 2 runs (64 atoms): 258 to 340 s each on 32 vCPUs (AMD EPYC).", "PBEsol single point of a slab, in VASP, 4 runs (64 atoms): 474 to 766 s each on 32 vCPUs (AMD EPYC, Intel Xeon).", "PBEsol single point of a partly opened cut, in VASP, 2 runs (64 atoms): 337 to 343 s each on 32 vCPUs (AMD EPYC, Intel Xeon).", "r²SCAN+rVV10 single point of the closed cell, in VASP, 2 runs (64 atoms): 637 to 737 s each on 32 vCPUs (AMD EPYC).", "r²SCAN+rVV10 single point of a slab, in VASP, 4 runs (64 atoms): 865 to 1,285 s each on 32 vCPUs (AMD EPYC, Intel Xeon).", "r²SCAN+rVV10 single point of a partly opened cut, in VASP, 2 runs (64 atoms): 528 to 1,247 s each on 32 vCPUs (AMD EPYC).", "HSE06 single point of the closed cell, in VASP, 2 runs (64 atoms): 988 to 1,201 s each on 32 vCPUs (AMD EPYC).", "HSE06 single point of a slab, in VASP, 2 runs (64 atoms): 1,608 to 2,573 s each on 32 vCPUs (AMD EPYC, Intel Xeon).", "r²SCAN relaxation of the crystal with its guest, in VASP (64 atoms): 1,179 s on 32 vCPUs (AMD EPYC).", "r²SCAN relaxation of the crystal with its guest, from a shake, in VASP (64 atoms): 2,278 s on 32 vCPUs (AMD EPYC)."]}